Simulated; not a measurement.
{"property": "nucleation of a metal on a surface: a small cluster, flat against heaped", "metal": "Nb", "atoms": 2, "substrate": "Al(111)", "series": ["Nb clusters on Al(111), by the number of atoms", "Clusters of 2 atoms on Al(111), by the metal", "Clusters of 2 Nb atoms, by the substrate"], "slab": "The slab was cut from the bulk crystal, and its lowest 32 atoms are held. Its cell has 64 atoms.", "method": "Plane-wave PAW DFT in our DFT code, with a dipole correction, a 3×3 k-mesh and 0.15 eV of Gaussian smearing, from which the energies are extrapolated to none. r²SCAN+rVV10 (cutoff 450 eV) chose the structures. RPBE (420 eV) and PBEsol (420 eV) relaxed those again wherever they give a value, with no wider search. Each of these has its own lattice constant. In our DFT code each final energy had a search for lower electronic states with collinear spins, which doesn't try every magnetic order. There is no spin–orbit, zero-point or thermal term, and no vibrations were calculated. The free atom is in each method's lowest state, which needn't be the real atom's.", "search": "The learned potentials PET-MAD-S v1.6.0 and PET-OMat-S v1.0.0 (with D3) relaxed 216 random, grown and altered starts, and any that split or came within 4.3 Å of its periodic image was dropped. r²SCAN+rVV10 at 450 eV on a 2×2 k-mesh shifted off Γ began to relax 3 of their low structures, and went on with 2, of which 2 had the full settings. A potential also chose some of the relaxations' steps, but every structure here ends on DFT's own forces (at most 0.06 eV/Å, or 0.08 in the other relaxed methods).", "definitions": "A cluster is heaped if an atom sits on top of others, or stands over 1.2 Å above one and clearly further from the slab, so an upright one counts. Any other is called flat, and can be tilted, puckered or even three-dimensional. Either may be a saddle. One under which a bond of the slab has parted counts apart, as reacted. Reactions, alloying and defects weren't searched for. But for their difference, the energies are of the lower of flat and heaped, and a positive binding is a gain.", "known_errors": "This method missed our own marks against measurements. In r²SCAN+rVV10, dimers' binding on metals had a median error of 47% (0.09 eV; always guessing the measured median gives 34%), too strong in 6 of 14, with the right sign in 10 of 11 changes over 0.1 eV. Lone atoms' binding, nearly all on metals, had a median error of 26% (0.53 eV; always guessing the measured median gives 15%), too strong in 21 of 26, with the right sign in 48 of 62 changes over 0.1 eV. Whether the flat cluster of six is the lower gave the observed wetting in 50 of 59 pairs, and wrongly said 'wets' in 9 and 'does not wet' in 0, while guessing that metals alone are wetted gets 50. No nitride, silica or passivated face was among these. A search of twice the effort from another seed, on 25 random pairs of this sort, ended over 0.1 eV lower for 8 of 129 structures and as much higher for 1 (by at most 1.2 eV, or 11% of that one's binding against free atoms). It found 6 forms that the first hadn't, and missed 3. With a denser mesh (and a metal one layer thicker) or a wider sheet, the binding per atom of 12 clusters of four against free atoms moved by at most 0.09 eV (2%). Heaped less flat moved by at most 0.11 eV (10% of its mean size), but for one case whose new search missed the lowest heap, by 2.0 eV.", "doubts": ["Some of these results are doubtful; see the notes after them."], "energies_eV": {"binding per atom, against lone adatoms": {"r²SCAN+rVV10": 1.05, "PBEsol": 1.21}, "binding of the last atom, against a lone adatom": {"r²SCAN+rVV10": 2.09, "PBEsol": 2.42}, "energy per atom over the bulk metal": {"r²SCAN+rVV10": 2.06, "PBEsol": 1.98}, "binding per atom, against free atoms": {"r²SCAN+rVV10": 4.7, "PBEsol": 5.73}}, "agreement_on_the_sign": {"binding per atom, against lone adatoms": "all 2 methods agree"}, "changes_of_form": ["In RPBE the flat cluster reacted with the surface."], "forms_not_found": {"heaped": "The potentials' search gave no heaped structure, so DFT tried none."}, "structures_in_r²SCAN+rVV10": {"surface_cell_ang": [[11.28, 0.0], [5.64, 9.77]], "flat": {"shape": "a line", "raised_atoms": 0, "distances_between_neighbours_ang": [2.3], "each_atom's_nearest_in_the_slab_ang": ["Al 2.58, Al 2.73, Al 2.73, Al 2.92, Al 2.93", "Al 2.61, Al 2.73, Al 2.73, Al 2.95, Al 2.96"], "heights_over_the_clean_slab's_highest_atom_but_H_ang": [1.87, 1.9], "largest_move_of_a_slab_atom_but_H_ang": 0.92, "atoms'_Hirshfeld_moments_muB": [0.0, 0.0], "moment_of_the_cell_muB": 0.0, "work_function_eV": 3.71, "binding_within_the_cluster_lifted_off_and_frozen_eV": 3.14, "binding_of_that_frozen_cluster_to_the_slab_eV": 6.26, "distance_to_its_periodic_image_ang": 9.4, "atoms_from_its_middle_ang": ["Nb 0.99 -0.58 -0.01", "Nb -0.99 0.58 0.01"], "nearest_slab_atoms_ang": ["Al 0.00 -0.01 -2.33", "Al 1.44 -2.51 -1.89", "Al 2.89 -0.01 -1.89", "Al -1.39 2.46 -1.92", "Al -2.83 -0.03 -1.91", "Al -1.23 -2.18 -1.03", "Al 1.27 2.15 -1.03"]}}, "lone_adatom": {"binding_against_the_free_atom_eV": {"r²SCAN+rVV10": 3.65, "RPBE": 3.6, "PBEsol": 4.52}, "in_r²SCAN+rVV10": {"each_atom's_nearest_in_the_slab_ang": ["Al 2.56, Al 2.57, Al 2.76, Al 2.90"], "heights_over_the_clean_slab's_highest_atom_but_H_ang": [1.86], "largest_move_of_a_slab_atom_but_H_ang": 0.32, "atoms'_Hirshfeld_moments_muB": [2.3], "moment_of_the_cell_muB": 2.4, "work_function_eV": 3.62}}, "free_atom's_unpaired_electrons": {"r²SCAN+rVV10": 5.0, "RPBE": 5.0, "PBEsol": 5.0, "r²SCAN+rVV10 in VASP": 5.0}, "bulk_metal_cohesive_energy_eV": {"r²SCAN+rVV10": 6.76, "RPBE": 6.39, "PBEsol": 7.7}, "clean_slab_in_r²SCAN+rVV10": {"work_function_eV": 4.14}, "notes_on_the_results": {"doubts": ["The program questioned the state or energy of the free atom in PBEsol (fractionally_occupied_shell)."]}, "run_times": ["search for a cluster's structures on the learned potential PET-MAD-S v1.6.0, 2 runs (65 to 66 atoms): 180 to 384 s each on 8 vCPUs (AMD EPYC).", "search for a cluster's structures on the learned potential PET-OMat-S v1.0.0, 2 runs (65 to 66 atoms): 78 to 305 s each on 8 vCPUs (AMD EPYC, Intel Xeon).", "r²SCAN+rVV10 points of a first look at a cluster (first steps chosen on PET-MAD-S v1.6.0, corrected to them), in our DFT code, 6 runs (65 to 66 atoms): 16 to 26 s each on one H100.", "r²SCAN+rVV10 points of a first look at a cluster (first steps chosen on PET-OMat-S v1.0.0, corrected to them), in our DFT code, 4 runs (65 to 66 atoms): 15 to 29 s each on one H100.", "r²SCAN+rVV10 points that relax a cluster, with the search for lower states (first steps chosen on PET-MAD-S v1.6.0, corrected to them), in our DFT code, 3 runs (65 to 66 atoms): 34 to 103 s each on one H100.", "RPBE points that relax a cluster, with the search for lower states (first steps chosen on PET-MAD-S v1.6.0, corrected to them), in our DFT code, 2 runs (65 to 66 atoms): 24 to 26 s each on one H100.", "PBEsol points that relax a cluster, with the search for lower states (first steps chosen on PET-MAD-S v1.6.0, corrected to them), in our DFT code, 2 runs (65 to 66 atoms): 21 to 27 s each on one H100.", "r²SCAN+rVV10 single points of a cluster lifted off its slab, with the search for lower states, in our DFT code (2 atoms): 12 s on one H100.", "r²SCAN+rVV10 relaxation of a bulk metal in our DFT code, 2 runs (1 atoms): 7 to 10 s each on 8 vCPUs (AMD EPYC).", "r²SCAN+rVV10 relaxation of a clean slab in our DFT code (64 atoms): 83 s on 16 vCPUs (AMD EPYC).", "test of whether clusters break a slab's bonds, on the learned potential PET-MAD-S v1.6.0 (68 atoms): 207 s on 4 vCPUs (AMD EPYC).", "test of whether clusters break a slab's bonds, on the learned potential PET-OMat-S v1.0.0 (68 atoms): 115 s on 4 vCPUs (AMD EPYC).", "r²SCAN+rVV10 points that relax a cluster (first steps chosen on PET-MAD-S v1.6.0, corrected to them), in our DFT code (65 atoms): 16 s on one H100.", "r²SCAN+rVV10 points that relax a cluster, with the search for lower states (first steps chosen on PET-OMat-S v1.0.0, corrected to them), in our DFT code (65 atoms): 44 s on one H100.", "RPBE relaxation of a bulk metal in our DFT code, 2 runs (1 atoms): 6 to 8 s each on 8 vCPUs (AMD EPYC).", "RPBE relaxation of a clean slab in our DFT code, 2 runs (64 atoms): 8 to 51 s each on 16 vCPUs (AMD EPYC).", "PBEsol relaxation of a bulk metal in our DFT code, 2 runs (1 atoms): 5 to 8 s each on 8 vCPUs (AMD EPYC).", "PBEsol relaxation of a clean slab in our DFT code, 2 runs (64 atoms): 7 to 42 s each on 16 vCPUs (AMD EPYC).", "r²SCAN+rVV10 single point of a clean slab, with the search for lower states, in our DFT code (64 atoms): 96 s on 16 vCPUs (AMD EPYC).", "r²SCAN+rVV10 states of a free atom in our DFT code (1 atoms): 89 s on 8 vCPUs (AMD EPYC).", "RPBE single point of a clean slab, with the search for lower states, in our DFT code (64 atoms): 65 s on 16 vCPUs (AMD EPYC).", "RPBE states of a free atom in our DFT code (1 atoms): 17 s on 8 vCPUs (AMD EPYC).", "PBEsol single point of a clean slab, with the search for lower states, in our DFT code (64 atoms): 65 s on 16 vCPUs (AMD EPYC).", "PBEsol states of a free atom in our DFT code (1 atoms): 28 s on 8 vCPUs (AMD EPYC)."]}